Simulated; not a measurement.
{"title": "Diffusion of Ru through MoSi₂, as an interstitial", "series": ["Guests in MoSi₂, between the sites", "Ru in silicides, between the sites"], "method": "Plane-wave PAW DFT in our DFT code, in a neutral periodic cell of the ideal crystal, of fixed size, at 0 K, with no zero-point energy or spin–orbit coupling. The learned potential PET-OMat-S 1.0 proposed starting structures, and gives none of the values. r²SCAN relaxed them with quicker settings: a 2×2×2 k-mesh, a smearing of 0.2 eV, coarser grids, larger cores for a host's late metals, and plane waves that fade out around 390 eV. r²SCAN's energies are single points at those structures, on a 5×5×5 mesh (interpolated from a coarser one) with that cutoff at 450 eV and a search for lower electronic and magnetic states, and are extrapolated from a smearing of 0.1 eV to none. PBEsol, RPBE and optB86b-vdW gave single points on the coarse mesh, with spin only where r²SCAN has moments and with those structures stretched to each one's own lattice, and take r²SCAN's correction for the mesh.", "search": "The potential found 8 forms and tried 61 paths between them. r²SCAN then made 13 relaxations, screened the saddles that could matter by single points, and made 12 climbing-image elastic bands, from bent starts. No saddle's vibrations were calculated. The search lets the guest push out a host atom that stays near, but adds no other defect to the ideal crystal. This is diffusion through the perfect lattice, while in a real film grain boundaries are often much faster.", "definitions": "The migration barrier is the highest saddle of the lowest path found on which the guest can travel without end, over the defect's lowest form. The highest saddle over the guest's own element is the solution energy plus the barrier. The guest comes from hexagonal close-packed Ru. A relaxation volume is by how much the defect would swell the crystal at a fixed shape (which the bulk modulus also assumes), and directions are on the conventional cell's three axes.", "known_errors": "Interstitials' barriers in compounds haven't been checked against measurements. In tests, a final mesh 1.6 times as dense moved 9 barriers by 0.01 eV on average (0.4% of their size, and 0.03 eV at most), and 21 vacancies' formation energies by 0.03 eV on average (1.4% of their size, and 0.13 eV at most). Cells of twice the size moved 14 barriers by 0.09 eV on average (3.0% of their size, and 0.39 eV at most), and 12 vacancies' formation energies by 0.07 eV on average (2.3% of their size, and 0.29 eV at most). VASP in our DFT code's place moved 7 barriers by 0.01 eV on average (0.3% of their size, and 0.02 eV at most), and 4 vacancies' formation energies by 0.01 eV on average (0.3% of their size, and 0.02 eV at most). The search can miss a lower path or form. Of 53 routes that a test searched again, twice as hard and with other potentials, 4 ended with a saddle or a resting form over 0.1 eV lower, and 2 with one that much higher, by up to 23% of the barrier. ", "host": {"name": "MoSi₂", "structure": "tetragonal MoSi₂ type", "space_group": "I4/mmm (139)", "r²SCAN lattice constants, Å": [3.202, 3.202, 7.819], "r²SCAN bulk modulus, GPa": 219, "supercell": "192 sites, at least 15.01 Å from their images", "formation energy, eV per atom": {"r²SCAN": -0.47, "PBEsol": -0.6, "RPBE": -0.46, "optB86b-vdW": -0.46}, "r²SCAN mean Bader charges, e": {"Mo": 0.15, "Si": -0.08}, "r²SCAN chemical potentials, in eV from the pure elements'": {"Mo-rich": {"Mo": 0.0, "Si": -0.71}, "Si-rich": {"Mo": -1.41, "Si": 0.0}}}, "values": {"migration barrier, eV": {"r²SCAN": 2.14, "PBEsol": 2.18, "RPBE": 2.14, "optB86b-vdW": 2.17}, "solution energy, eV": {"r²SCAN": 5.5, "PBEsol": 5.45, "RPBE": 5.02, "optB86b-vdW": 5.08}, "highest saddle over the guest's own element, eV": {"r²SCAN": 7.64, "PBEsol": 7.63, "RPBE": 7.16, "optB86b-vdW": 7.25}, "directions": "That barrier is for travel within the (0 0 1) plane or any equivalent.", "migration barrier in all three dimensions, eV": {"r²SCAN": 2.81, "PBEsol": 2.68, "RPBE": 2.61, "optB86b-vdW": 2.65}, "agreement": "r²SCAN, PBEsol, RPBE and optB86b-vdW put the migration barrier from 2.14 to 2.18 eV, a spread of 2% of r²SCAN's value."}, "rates": {"about": "Each is log₁₀ of a rate in s⁻¹, as ν exp(−E/kT) with that functional's energy. ν is 4.5 THz, the frequency in a sine-shaped well of the limiting hop's r²SCAN height, length and mass. That leaves out the entropy and the number of equivalent hops, which can add two or more decades, and an error of 0.1 eV is 0.75 decades at 400 °C.", "one interstitial's passages over the highest saddle": {"100 °C": {"r²SCAN": -16.2, "PBEsol": -16.8, "RPBE": -16.2, "optB86b-vdW": -16.7}, "400 °C": {"r²SCAN": -3.4, "PBEsol": -3.7, "RPBE": -3.4, "optB86b-vdW": -3.6}, "800 °C": {"r²SCAN": 2.6, "PBEsol": 2.4, "RPBE": 2.6, "optB86b-vdW": 2.5}}}, "the lowest form, in r²SCAN": {"form": "The guest lies off the sites, 1.73 Å from the nearest.", "guest's nearest atoms' distances, Å": {"Si": [2.15, 2.15, 2.15, 2.15], "Mo": [2.66, 2.66, 2.66, 2.66]}, "guest's Bader charge, e": -2.65, "guest's Bader volume, Å³": 19.0, "guest's moment, μB": 0.0, "relaxation volume, Å³": 26.9, "atoms around the guest (x y z from it, Å)": "Si 0.00 2.02 0.72; Si 0.00 -2.02 0.72; Si -2.02 0.00 -0.72; Si 2.02 0.00 -0.72; Mo -1.70 0.00 2.05; Mo 1.70 0.00 2.05; Mo 0.00 1.70 -2.05; Mo 0.00 -1.70 -2.05"}, "the highest saddle, in r²SCAN": {"on a hop in which": "the guest moves 2.25 Å", "guest's nearest atoms' distances, Å": {"Si": [2.16, 2.17, 2.6, 2.67, 2.71, 2.76], "Mo": [2.43, 2.68]}, "guest's moment, μB": 0.34, "relaxation volume, Å³": 25.7, "atoms around the guest (x y z from it, Å)": "Si -1.98 0.81 0.33; Si 1.38 -1.07 1.28; Mo 1.29 -1.06 -1.76; Si -0.42 -2.54 -0.32; Si 1.05 2.21 1.08; Mo -0.51 0.74 2.52; Si -2.12 -1.27 1.12; Si 2.68 0.64 -0.26; Mo -2.18 -0.95 -1.57; Si -0.47 0.62 -2.75; Mo 1.10 2.25 -1.54"}, "path": {"about": "Energies here are r²SCAN's with the quicker settings, over form A, which is the lowest with the final ones. These hops can be repeated without end, and each round advances the guest by 2.26 Å along [1 -1 0] on average.", "forms": {"A": {"energy, eV": 0.0, "form": "The guest lies off the sites, 1.73 Å from the nearest."}}, "hops": [{"from": "A", "to": "A", "in which": "the guest moves 2.25 Å", "top, eV": 2.13}]}, "run_times": ["r²SCAN relaxation of the perfect supercell, in our DFT code (192 atoms): 129 s on 16 vCPUs (AMD EPYC).", "r²SCAN single points at the full cutoff, on the fine mesh with a search for lower electronic states, and on the coarse mesh, in our DFT code, 4 runs (192 to 193 atoms): 718 to 1,713 s each on 32 vCPUs (AMD EPYC, Intel Xeon).", "single points in PBEsol, RPBE, optB86b-vdW, in our DFT code (192 atoms): 216 s on 8 vCPUs (AMD EPYC).", "relaxations of a reference crystal or molecule in each functional, in our DFT code, 8 runs (1 to 8 atoms): 5 to 59 s each on 8 vCPUs (AMD EPYC).", "a search for forms and paths with the learned potential PET-OMat-S 1.0, which only proposes structures (193 atoms): 795 s on 8 vCPUs (AMD EPYC).", "a stretch of the search for the lowest path, which is many r²SCAN relaxations and elastic bands, in our DFT code, 6 runs (193 atoms): 168 to 9,189 s each on 16 vCPUs (AMD EPYC).", "single points in PBEsol, RPBE, optB86b-vdW, in our DFT code (193 atoms): 1,497 s on 16 vCPUs (AMD EPYC)."]}